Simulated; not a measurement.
{"series": "Light impurities in CsCl-type RuSi, at Si vacancies", "what_changes": "the guest", "about": "These values are gathered from the members' own records, and the series may have further members that aren't given here. A pair of members is compared in the methods that have both. The methods disagree on it if two put it in opposite orders, each by more than any stated margin, and it's otherwise too close to tell if one is within that margin. Signs are counted likewise. A percentage is null where the mean size is within the margin. Agreement between methods doesn't show that they're right.", "quantities": [{"quantity": "the static solution energy from the guest's element, with the removed atom going to its own pure element, in eV", "methods_and_checks": ["Calculated in VASP, in an ideal crystal, at r²SCAN's structures, which began from learned potentials' searches. The other methods are single points. We found no sound measurement for this sort of guest and host, so these values are unchecked."], "members": [{"member": "H", "note": "The guest's element is taken as H₂ gas.", "r²SCAN": 0.89, "r²SCAN+rVV10": 1.01, "PBEsol": 1.25, "RPBE": 1.17}, {"member": "He", "note": "The guest's element is taken as He gas.", "r²SCAN": 1.79, "r²SCAN+rVV10": 1.92, "PBEsol": 2.38, "RPBE": 2.14}, {"member": "B", "note": "The guest's element is taken as α-rhombohedral B.", "r²SCAN": 1.58, "r²SCAN+rVV10": 1.67, "PBEsol": 1.9, "RPBE": 1.61}, {"member": "C", "note": "The guest's element is taken as diamond, which is not its standard state.", "r²SCAN": 2.91, "r²SCAN+rVV10": 3.06, "PBEsol": 3.36, "RPBE": 2.84}, {"member": "O", "note": "The guest's element is taken as O₂ gas.", "r²SCAN": 0.82, "r²SCAN+rVV10": 0.9, "PBEsol": 1.54, "RPBE": 1.45}, {"member": "F", "note": "The guest's element is taken as F₂ gas.", "r²SCAN": -0.2, "r²SCAN+rVV10": -0.17, "PBEsol": 0.41, "RPBE": 0.34}, {"member": "S", "note": "The guest's element is taken as S₂ gas, which is not its standard state. Its own record lists a doubt.", "r²SCAN": 2.03, "r²SCAN+rVV10": 1.87, "PBEsol": 1.49, "RPBE": 2.01}, {"member": "Cl", "note": "The guest's element is taken as Cl₂ gas. Its own record lists a doubt.", "r²SCAN": 4.15, "r²SCAN+rVV10": 4.05, "PBEsol": 3.9, "RPBE": 4.17}, {"member": "Ar", "note": "The guest's element is taken as Ar gas. Its own record lists a doubt.", "r²SCAN": 7.42, "r²SCAN+rVV10": 7.36, "PBEsol": 7.31, "RPBE": 7.57}, {"member": "Br", "note": "The guest's element is taken as Br₂ gas, which is not its standard state. Its own record lists a doubt.", "r²SCAN": 5.32, "r²SCAN+rVV10": 5.17, "PBEsol": 4.72, "RPBE": 5.15}, {"member": "I", "note": "The guest's element is taken as I₂ gas, which is not its standard state. Its own record lists a doubt.", "r²SCAN": 6.48, "r²SCAN+rVV10": 6.27, "PBEsol": 5.65, "RPBE": 6.13}], "agreement": {"margin": 0.03, "all methods": {"on_each_member's_sign": {"agree": 10, "disagree": 1}, "on_each_pair's_order": {"agree": 51, "disagree": 4}}, "r²SCAN+rVV10 against r²SCAN": {"on_each_member's_sign": {"agree": 11, "disagree": 0}, "on_each_pair's_order": {"agree": 54, "disagree": 1}, "mean_difference": -0.00727, "mean_absolute_difference_as_percent_of_the_mean_size": 3.8, "mean_absolute_difference_in_changes_between_members_as_percent_of_their_mean_size": 5.3}, "PBEsol against r²SCAN": {"on_each_member's_sign": {"agree": 10, "disagree": 1}, "on_each_pair's_order": {"agree": 51, "disagree": 4}, "mean_difference": 0.0655, "mean_absolute_difference_as_percent_of_the_mean_size": 16.0, "mean_absolute_difference_in_changes_between_members_as_percent_of_their_mean_size": 22.2}, "RPBE against r²SCAN": {"on_each_member's_sign": {"agree": 10, "disagree": 1}, "on_each_pair's_order": {"agree": 53, "disagree": 2}, "mean_difference": 0.126, "mean_absolute_difference_as_percent_of_the_mean_size": 7.8, "mean_absolute_difference_in_changes_between_members_as_percent_of_their_mean_size": 12.1}}}, {"quantity": "the static binding energy of an interstitial guest to the vacancy, positive where they attract, in eV", "methods_and_checks": ["Calculated in VASP, in an ideal crystal, at r²SCAN's structures, which began from learned potentials' searches. The other methods are single points. We found no sound measurement for this sort of guest and host, so these values are unchecked."], "members": [{"member": "H", "r²SCAN": 1.23, "r²SCAN+rVV10": 1.28, "PBEsol": 1.26, "RPBE": 1.12}, {"member": "He", "r²SCAN": 4.53, "r²SCAN+rVV10": 4.61, "PBEsol": 4.42, "RPBE": 4.36}, {"member": "B", "r²SCAN": 1.41, "r²SCAN+rVV10": 1.54, "PBEsol": 1.68, "RPBE": 1.32}, {"member": "C", "r²SCAN": 0.84, "r²SCAN+rVV10": 0.91, "PBEsol": 0.98, "RPBE": 0.87}, {"member": "O", "r²SCAN": 1.07, "r²SCAN+rVV10": 1.13, "PBEsol": 0.96, "RPBE": 0.99}, {"member": "F", "r²SCAN": 2.73, "r²SCAN+rVV10": 2.89, "PBEsol": 3.11, "RPBE": 2.77}, {"member": "S", "note": "Its own record lists a doubt.", "r²SCAN": 4.29, "r²SCAN+rVV10": 4.54, "PBEsol": 4.91, "RPBE": 4.23}, {"member": "Cl", "note": "Its own record lists a doubt.", "r²SCAN": 4.91, "r²SCAN+rVV10": 5.15, "PBEsol": 5.45, "RPBE": 4.85}, {"member": "Ar", "note": "Its own record lists a doubt.", "r²SCAN": 6.28, "r²SCAN+rVV10": 6.54, "PBEsol": 6.77, "RPBE": 5.91}, {"member": "Br", "note": "Its own record lists a doubt.", "r²SCAN+rVV10": 6.05, "PBEsol": 6.45, "RPBE": 5.62}, {"member": "I", "note": "Its own record lists a doubt.", "r²SCAN+rVV10": 6.5, "PBEsol": 6.74, "RPBE": 5.88}]}]}